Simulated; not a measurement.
{"reaction": "Rh(CH2CHCH2)(CO)2 + CH4 → RhH(CH2CHCH2)(CH3)(CO)2", "what": "Oxidative addition in the gas: the metal inserts into the C–H bond of CH4.", "abbreviations": {"CH2CHCH2": "allyl"}, "about": "One reaction of two uncharged molecules in the gas. The first is a precursor for atomic layer or chemical vapour deposition, a fragment of one or the product of its earlier exchanges, and the other a co-reactant, etchant, by-product or radical that it may meet. Such reactions run where doses overlap, and are only analogues of those on a surface. The reaction was listed by rule, so the same pair may react faster in another way, and its molecules may never have been made. Each is taken as a monomer, though some, such as BH3 and many of Al's, dimerise. Formulas show which atoms are joined, and no multiple bonds.", "method": {"program": "PySCF 2.15.1, in Gaussian basis sets with density fitting. Elements beyond Kr have scalar-relativistic core potentials, and lighter ones no relativity.", "search": "The learned potential OrbMol-v2 searched each molecule's shapes, conformers and spins. It sought the path from random guesses with the bonds half made, and by drawing the free molecules together, and followed each saddle down on both sides. Isomers of one complex are taken to interconvert freely.", "structures": "The lowest few forms of each molecule and the lowest path's saddles were relaxed in ωB97X-D3(BJ), in def2-TZVP with def2-SVP on C and H. So were that path's intermediates, and the reactants' complex and the deepest one where the potential binds them by over 34 kJ/mol, in one whole spin. That functional also gave the harmonic vibrations (by finite differences), the dipoles, the Mayer bond orders and the Hirshfeld charges, whose free atoms are spherical, spin-restricted Hartree–Fock ones.", "energies": "Single points on those structures in def2-TZVPD, with no counterpoise correction. ωB97M-V is the main method, and each molecule has the spin that is lowest in it. Open shells are unrestricted, and so is a singlet saddle, pair's complex or molecule with a partly filled d shell, where ωB97X-D3(BJ) finds that lower. Those states were tested for stability only in that functional, from which the others start. The d⁰ molecules of Cr, Ru and Os were tested too, unless a doubt says otherwise, but are taken as open shells only where all four functionals prefer that by 8 kJ/mol or more, since exact exchange favours it. Other singlet molecules are restricted and untested. r²SCAN has no exact exchange, and usually puts barriers too low. Spin–orbit coupling is left out, but for the levels of free O, OH and halogen atoms, which are from separate first-order PBE0 runs in our DFT code.", "CCSD(T)": "On restricted Hartree–Fock orbitals with a frozen core, in def2-TZVPP, plus MP2's change on going to def2-QZVPP. It isn't extrapolated to a complete basis. Transition metals' outer s and p shells, and the d shells of Ga to Br and In to I, are correlated in these valence bases with no counterpoise correction, which overbinds their saddles and complexes (by up to 26 kJ/mol, or 39%, in a few tests in MP2).", "thermal_terms": "Ideal gases at 1 bar, of rigid rotors with unscaled harmonic vibrations, each in one conformer. The entropy of modes under about 100 cm⁻¹ is damped by Grimme's formula. All the methods share these terms.", "rates": "Transition-state theory from the free reactants over each saddle, with Eckart's tunnelling. That is in series with their meeting, as hard spheres 5 Å across, and with the products' parting, by detailed balance with such a meeting (or for a single product, with its falling apart at kT/h). They're forward rates, in the limit of high pressure, with any complex in a steady state. An error of 10 kJ/mol changes one eightfold at 300 °C. The shared entropies' error can be tenfold too, and isn't in the spread."}, "known_errors": ["Against measurements on small molecules, ωB97M-V missed three of our five marks. Its reaction enthalpies are off by 7 kJ/mol on average (8%) in 27 cases with no transition metal, which passed, and by 20 (24%) in 14 with one, which missed. Its 16 rates of abstraction are off threefold on average, which passed. Its 12 other rates are off twentyfold, and their changes between like cases by 106%, which missed. The worst are its only two of transition metals: Ti(NMe2)4 with NH3 is ten million times too slow, for no known reason, and Fe(CO)4 with H2, which changes spin, 20,000 times too fast. Its 20 activation energies are off by 7 kJ/mol (42%), which missed. In that order CCSD(T), which lacks that Ti case, is off by 6%, 16%, elevenfold, eightfold and 21%. Four more cases have no calculated rate. Nearly all the rates are of silanes and germanes, and none is of Mo, W, Ru, Rh or Ir, nor of an exchange between centres, a silylation, an addition to an oxo or a transfer of O.", "In 47 random cases with a rate, most of them small, a separate search from other random starts gave one over ten times higher in 1 (2%), by 300,000 times, and over ten times lower in 2.", "DFT refines only the potential's lowest saddle for a stage, unless that fails. "], "molecules": {"Rh(CH2CHCH2)(CO)2": {"spin": "singlet", "charges_e": ["Rh +0.16"], "dipole_D": 2.03, "symmetry_number": 1}, "CH4": {"spin": "singlet", "reacting_bonds": ["C–H 1.10 Å, order 1.00"], "dipole_D": 0.0, "symmetry_number": 12}, "RhH(CH2CHCH2)(CH3)(CO)2": {"search": "This form is from a further search, which made its ligands change places. It's 6 kJ/mol under the first search's in ωB97M-V, from which the path was sought.", "spin": "singlet", "reacting_bonds": ["Rh–C 2.11 Å, order 0.88", "Rh–H 1.57 Å, order 0.83"], "charges_e": ["Rh +0.31"], "dipole_D": 1.67, "symmetry_number": 1}}, "the_parted_bond_in_the_product": "C–H 2.39 Å, order 0.07", "reaction_enthalpy_at_298_K_kJ_mol": {"ωB97M-V": 112.6, "PW6B95-D3(BJ)": 127.9, "PBE0-D3(BJ)": 116.8, "r²SCAN-D4": 104.0, "CCSD(T)": 107.8, "range": "23.9 kJ/mol, 21% of their mean size", "signs": "agree"}, "of_which_zero_point_kJ_mol": 4.6, "reaction_entropy_at_298_K_J_mol_K": -145.6, "ωB97M-V_reaction_free_energy_at_1_bar_kJ_mol": {"100 °C": 166.8, "200 °C": 181.1, "300 °C": 195.1, "400 °C": 208.8}, "paths": [{"whole_spin": "singlet", "tries": 144, "path": "The lowest found. A lower one may exist.", "stages": [{"saddle_between": "the reactants' complex and the product, by descents on the potential, whose saddle is like this one", "imaginary_mode_cm-1": "900i", "enthalpy_over_the_free_reactants_at_298_K_kJ_mol": {"ωB97M-V": 156.0, "PW6B95-D3(BJ)": 170.6, "PBE0-D3(BJ)": 156.6, "r²SCAN-D4": 148.4, "CCSD(T)": 150.2, "range": "22.2 kJ/mol, 14% of their mean size", "signs": "agree"}, "of_which_zero_point_kJ_mol": -1.8, "entropy_at_298_K_J_mol_K": -132.4, "parting": ["C–H 1.58 Å, order 0.33"], "forming": ["Rh–C 2.21 Å, order 0.65", "Rh–H 1.58 Å, order 0.63"], "charge_on_the_first_reactants_atoms_e": 0.1, "structure_Å": "Rh 0.00 0.00 0.00; C 1.41 0.40 1.71; H 1.61 1.48 1.65; H 1.17 0.02 2.70; C 1.97 -0.46 0.75; H 2.09 -1.53 0.98; C 2.07 0.00 -0.60; H 2.38 -0.71 -1.37; H 2.40 1.03 -0.77; C -0.27 1.91 -0.56; O -0.46 2.95 -0.98; C -1.60 -0.29 1.01; O -2.54 -0.48 1.62; C -0.69 -1.02 -1.84; H -0.11 -1.51 -0.45; H -1.69 -1.44 -1.75; H -0.03 -1.76 -2.30; H -0.72 -0.15 -2.51"}]}], "rates": {"°C": [100, 200, 300, 400], "log10_rate_constant_cm3_per_molecule_and_s": {"ωB97M-V": [-35.0, -30.3, -27.2, -25.0], "PW6B95-D3(BJ)": [-37.0, -31.9, -28.6, -26.1], "PBE0-D3(BJ)": [-35.1, -30.4, -27.3, -25.1], "r²SCAN-D4": [-33.9, -29.5, -26.5, -24.4], "CCSD(T)": [-34.2, -29.7, -26.7, -24.6], "range": [3.1, 2.4, 2.1, 1.7]}, "ωB97M-V_log10_chance_per_collision": [-25.7, -21.1, -18.1, -15.9], "ωB97M-V_limited_at_300_°C_by": "a saddle", "ωB97M-V_tunnelling_factor_at_the_highest_saddle": [1.7, 1.4, 1.3, 1.2]}, "doubts": ["A single product has to lose its energy in collisions, so at a reactor's low pressure the rate can be far lower, or the product may fall apart in another way.", "Some of these results are doubtful; see the notes after them."], "notes_on_the_results": {"doubts": ["In ωB97X-D3(BJ) RhH(CH2CHCH2)(CH3)(CO)2 has a singlet form at least 58 kJ/mol lower, in which a new C–H bond has formed and a ligand has left the Rh, so it may not last."]}, "run_times": ["search over shapes, conformers and spins, with the learned potential OrbMol-v2, 3 runs (5 to 18 atoms): 9 to 82 s each on 4 vCPUs (AMD EPYC, Intel Xeon).", "ωB97X-D3(BJ) relaxations and vibrations, and single points in four functionals, in PySCF, 2 runs (13 to 18 atoms): 844 to 2,060 s each on 8 vCPUs (AMD EPYC, Intel Xeon).", "ωB97X-D3(BJ) relaxations and vibrations, and single points in four functionals, in PySCF (5 atoms): 15 s on 4 vCPUs (AMD EPYC).", "search for a reaction's path, with the learned potential OrbMol-v2, 2 runs (18 atoms): 556 to 633 s each on 16 vCPUs (AMD EPYC).", "ωB97X-D3(BJ) saddle search and vibrations, and single points in four functionals, in PySCF (18 atoms): 916 s on 8 vCPUs (AMD EPYC).", "CCSD(T) in a triple-zeta basis, and MP2 in that and a quadruple-zeta one, in PySCF, 2 runs (18 atoms): 5,287 to 6,565 s each on 32 vCPUs (AMD EPYC, Intel Xeon).", "CCSD(T) in a triple-zeta basis, and MP2 in that and a quadruple-zeta one, in PySCF (13 atoms): 2,794 s on 16 vCPUs (AMD EPYC).", "CCSD(T) in a triple-zeta basis, and MP2 in that and a quadruple-zeta one, in PySCF (5 atoms): 7 s on 4 vCPUs (AMD EPYC).", "search for forms with the ligands in other places, with the learned potential OrbMol-v2 (18 atoms): 44 s on 4 vCPUs (Intel Xeon).", "ωB97X-D3(BJ) relaxations and vibrations, and single points in four functionals, in PySCF, 2 runs (18 atoms): 956 to 964 s each on 16 vCPUs (Intel Xeon)."]}